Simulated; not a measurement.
{"formula": "Y3Rh4Si4", "space_group": "Immm", "property": "electric field gradients and quadrupole couplings", "method": {"name": "r²SCAN", "program": "dft", "known_error": "In our tests on 74 crystals, 83 quadrupole couplings of various elements lay typically 10% from the measured ones, and within 25% four times in five, though small ones can be far off."}, "notes": ["The gradients are for atoms at rest. Vzz is the tensor's principal value of largest size. A site's number counts its element's sites in the structure's order."], "caution": "Some of these results are doubtful; see the notes after them.", "values": {"sites": {"Y1": {"Vzz_1e21_V_per_m2": 2.95, "asymmetry": 0.01}, "Y2": {"Vzz_1e21_V_per_m2": -2.12, "asymmetry": 0.82}, "Rh1": {"Vzz_1e21_V_per_m2": 4.86, "asymmetry": 0.04, "Vzz_axis": "along c"}, "Rh2": {"Vzz_1e21_V_per_m2": 11.4, "asymmetry": 0.15, "Vzz_axis": "along a"}, "Si1": {"Vzz_1e21_V_per_m2": -2.24, "asymmetry": 0.52}, "Si2": {"Vzz_1e21_V_per_m2": -2.14, "asymmetry": 0.13}}}, "structure": {"cell": {"a": 4.014, "b": 4.07, "c": 24.139}, "sites": [["Y", "2a", 0, 0, 0], ["Y", "4j", 0.5, 0, 0.3557], ["Rh", "4i", 0, 0, 0.2497], ["Rh", "4j", 0.5, 0, 0.0988], ["Si", "4i", 0, 0, 0.4513], ["Si", "4j", 0.5, 0, 0.1972]], "relaxed_in": "r²SCAN", "starting_structure": "a guess, made by putting other elements into another crystal's structure, and relaxing or resizing it with learned potentials"}, "ground_state": {"method": "r²SCAN", "program": "dft", "energy_above_hull_meV_per_atom": 20, "magnetic_order": "none"}, "notes_on_the_results": {"notes": ["By Löwdin's projections, Rh1's d orbitals hold 8.40 electrons, and dxy + dx²−y² − (dxz + dyz)/2 − dz² is −0.16, with z along the axis of Vzz; Rh2's d orbitals hold 8.48 electrons, and dxy + dx²−y² − (dxz + dyz)/2 − dz² is −0.15, with z along the axis of Vzz. These counts move charge from anions to cations, so they compare only between sites with like neighbours, and to about 0.03 electron. A positive imbalance makes Vzz more positive, but uneven p orbitals, which aren't counted, often outweigh it.", "At Y1, Y2, Si1 and Si2, a coarser mesh of k-points may change the gradient by up to a quarter, or by 0.04 × 10²¹ V/m² where it is small.", "Where the asymmetry is near 1, Vzz's sign and axis say little."]}, "run_times": {"this_property": ["r²SCAN single point with electric field gradients, 2 runs (11 atoms): 11 s (560 k-points) and 15 s (960 k-points) on 16 vCPUs (AMD EPYC).", "r²SCAN single point (11 atoms, 560 k-points): 17 s on 16 vCPUs (AMD EPYC).", "Together these used 11 vCPU-minutes."]}}